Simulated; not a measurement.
{"subject": "Diffusion of C as an interstitial along the coincidence interface of C54 TiSi2(001) with N-terminated wurtzite AlN(000-1)", "series": ["Interstitials diffusing along the coincidence interface of C54 TiSi2(001) with N-terminated wurtzite AlN(000-1), in which the moving element changes", "Diffusion of C as an interstitial along interfaces of TiSi2 (C54), in which the liner or cap changes"], "method": "Plane-wave PAW r²SCAN, at a cutoff of 510 eV, with no spin–orbit coupling, zero-point energy, tunnelling or entropy. The periodic cell has 153 sites and one defect, 9.5 Å from its images. Its size is fixed, as are the atoms at its second interface, 15.0 Å away through the TiSi2 and 10.1 Å on the other side. The perfect crystal's cell has 96 sites, and meshes that are about as dense. A learned potential proposed the defect's forms and the hops between them, some of several atoms at once, from 4.5 Å into the TiSi2, where heights are negative, to 1.0 Å beyond the interface. The guest wasn't tried on the sites of the AlN or inside that, where it may lie lower. An optimiser of ours then relaxed on r²SCAN's forces the forms that might be lowest, and the forms and saddles of the lowest routes, aiming at 0.03 eV/Å, on 6 k-points and with a Gaussian smearing of 0.25 eV. Those runs had no spin. For some lesser hop it found only a path that stays under the route's top, and no saddle. Hops in which atoms pass from site to site in a ring round the cell, or that take an antisite about half its width from the rest of the defect, were left out. Each relaxed hop was traced from end to end, in steps that move no atom by more than about 1 Å, so a short one may have no points but its ends and its top. No frequencies were calculated. Each energy is a single point on 28 k-points, with a search for lower electronic states, extrapolated from a smearing of 0.15 eV. There the program solves a few k-points and interpolates to the rest, and the search's trials take a coarser mesh. The other methods are such single points on r²SCAN's deciding structures, on 28 k-points, scaled to their own volume of TiSi2: PBEsol (480 eV, lengths × 0.996) and RPBE (480 eV, lengths × 1.0114). Lengths, charges and moments are r²SCAN's. A route is a chain of hops that carries C on without end, at least partly along the named direction, and its migration barrier is its highest point over that defect's lowest form. Each migration barrier counts from the lowest state in its own cell, so where the interface binds the mover it can have a higher one than the crystal and still carry more.", "known_errors": "In random cases without a gap, a second search, twice as hard and on another potential, changed the easiest direction's value by 0.03 eV on average (2% of the mean value), and by over 0.1 eV in 4 of 32, and the other direction's by 0.02 eV on average (1% of the mean value), and by over 0.1 eV in 3 of 32. In tests, mostly of metals' grain boundaries, a new search in a cell of about twice the area changed the easiest direction's value by 0.15 eV on average (8% of the mean value), and by over 0.1 eV in 7 of 12, and the other direction's by 0.13 eV on average (6% of the mean value), and by over 0.1 eV in 3 of 11. One ordered boundary or interface at 0 K isn't a real one, which is more disordered and has many routes.", "lab_check": "This sort missed its lab check, of activation energies along wires' interfaces. Differences between liners or caps were off by 0.39 eV, or 128% of their measured size. Real liners and caps are often amorphous, and ours are crystals.", "clean_interface": {"method": "r²SCAN", "surface_cells_of_wire_and_partner": [4, 9], "angle_between_their_shortest_lattice_vectors_deg": 0.1, "wire_strain_percent": 0, "partner_principal_strains_percent": [2.5, 1.9], "wire_thickness_A": 15.0, "partner_thickness_A": 10.2, "wire_atoms_in_a_full_layer": 12, "wire_atoms_added_at_the_interface": -3, "wires_outer_layers": [{"atoms": 9, "spacing_from_the_partners_first_layer_A": 1.87}], "pairs_across_the_interface": {"Si-Al": {"shortest_A": 2.66, "within_2.78_A": {"pairs_per_nm2": 6.4, "mean_A": 2.73}}, "Si-N": {"shortest_A": 1.81, "within_2.18_A": {"pairs_per_nm2": 7.6, "mean_A": 1.86}}, "Ti-Al": {"shortest_A": 2.98, "within_3.37_A": {"pairs_per_nm2": 11.4, "mean_A": 3.1}}, "Ti-N": {"shortest_A": 2.06, "within_2.77_A": {"pairs_per_nm2": 3.8, "mean_A": 2.1}}}, "work_of_parting_one_layer_within_the_wire_J_m2": 2.98, "found_by": "learned potentials' searches over translations and the number of the wire's formula units, with the lowest forms relaxed in r²SCAN. The orientation and termination were chosen, and the interface was kept sharp.", "antisites": "Unlike atoms of the wire have changed places beside the clean interface, so some may lie on the other element's sites. Sites here are named by their atoms in the clean cell. So a guest or vacancy in such an atom's place is really on the other sublattice, and its binding includes that antisite's removal, while the other element in its place restores the crystal's order."}, "in_the_perfect_crystal": [{"defect": "C as an interstitial", "searched": {"PET-MAD": {"starts": 45, "forms": 7, "paths": 234}, "r²SCAN": {"forms": 3, "paths": 7, "further_tops_looked_at": 30}}, "forms": [{"form": "A", "C": {"neighbours_A": {"Si": [1.91, 1.92, 2.01, 2.01]}, "next_atom_beyond_those_A": 2.51, "Voronoi_volume_A3": 8.9, "Bader_charge_e": -2.71}, "over_the_lowest_form_eV": {"r²SCAN": 0.0}}, {"form": "B", "C": {"neighbours_A": {"Si": [1.85, 2.0, 2.02], "Ti": [1.92]}, "next_atom_beyond_those_A": 2.43, "Voronoi_volume_A3": 9.4, "Bader_charge_e": -2.38}, "over_the_lowest_form_eV": {"r²SCAN": 0.9}}], "main_hops": [{"hop": 1, "between_forms": ["B", "B"], "atoms_that_move_A": [["C", 1.33]], "C_at_the_top": {"neighbours_A": {"Si": [1.79, 2.2, 2.32], "Ti": [1.89, 2.35, 2.35]}, "next_atom_beyond_those_A": 2.77, "Voronoi_volume_A3": 9.6, "Bader_charge_e": -1.97}, "top_over_its_two_ends_eV": {"r²SCAN": [0.04, 0.04]}, "top_over_the_lowest_form_eV": {"r²SCAN": 0.93}}, {"hop": 2, "between_forms": ["A", "B"], "atoms_that_move_A": [["C", 1.19]], "C_at_the_top": {"neighbours_A": {"Si": [1.89, 1.89, 1.99], "Ti": [2.0]}, "next_atom_beyond_those_A": 2.35, "Voronoi_volume_A3": 9.4, "Bader_charge_e": -2.46}, "top_over_its_two_ends_eV": {"r²SCAN": [0.98, 0.08]}, "top_over_the_lowest_form_eV": {"r²SCAN": 0.98}}], "lowest_route_in_any_direction": {"hops_in_a_repeat": 6, "repeat_A": 4.78, "highest_hop": 2, "migration_barrier_eV": {"r²SCAN": 0.98, "PBEsol": 0.94, "RPBE": 0.84}}}], "at_the_interface": [{"defect": "C as an interstitial", "searched": {"PET-MAD": {"starts": 224, "forms": 81, "paths": 666}, "r²SCAN": {"forms": 30, "paths": 15, "further_tops_looked_at": 49}}, "forms": [{"form": "A", "C": {"height_A": -1.89, "neighbours_A": {"Si": [1.96, 1.96, 2.0, 2.02]}, "next_atom_beyond_those_A": 2.61, "Voronoi_volume_A3": 11.3, "Bader_charge_e": -2.55}, "over_the_lowest_form_eV": {"r²SCAN": 0.0}}, {"form": "B", "C": {"height_A": -1.85, "neighbours_A": {"Si": [1.95, 1.96, 1.98, 1.99]}, "next_atom_beyond_those_A": 2.61, "Voronoi_volume_A3": 11.2, "Bader_charge_e": -2.59}, "atoms_between_sites": ["C", "Si", "Si"], "host_atoms_well_off_their_sites": 2, "over_the_lowest_form_eV": {"r²SCAN": 0.52}}, {"form": "C", "C": {"height_A": -1.53, "neighbours_A": {"Si": [1.88, 1.89, 2.1], "Ti": [2.07, 2.21]}, "next_atom_beyond_those_A": 2.66, "Voronoi_volume_A3": 10.7, "Bader_charge_e": -2.49}, "over_the_lowest_form_eV": {"r²SCAN": 0.71}}, {"form": "D", "C": {"height_A": -1.66, "neighbours_A": {"Si": [1.85, 1.9], "Ti": [2.09, 2.13, 2.16]}, "next_atom_beyond_those_A": 2.87, "Voronoi_volume_A3": 10.4, "Bader_charge_e": -2.39}, "atoms_between_sites": ["C", "Si"], "host_atoms_well_off_their_sites": 1, "over_the_lowest_form_eV": {"r²SCAN": 0.75}}, {"form": "E", "C": {"height_A": -1.52, "neighbours_A": {"Si": [1.88, 1.88, 2.12], "Ti": [2.07, 2.21]}, "next_atom_beyond_those_A": 2.67, "Voronoi_volume_A3": 10.8, "Bader_charge_e": -2.49}, "over_the_lowest_form_eV": {"r²SCAN": 0.84}}, {"form": "F", "C": {"height_A": -2.11, "neighbours_A": {"Si": [1.84, 1.87, 1.91]}, "next_atom_beyond_those_A": 2.29, "Voronoi_volume_A3": 12.2, "Bader_charge_e": -2.61}, "over_the_lowest_form_eV": {"r²SCAN": 1.03}}, {"form": "G", "C": {"height_A": -2.1, "neighbours_A": {"Si": [1.83, 1.87, 1.91]}, "next_atom_beyond_those_A": 2.29, "Voronoi_volume_A3": 12.2, "Bader_charge_e": -2.61}, "over_the_lowest_form_eV": {"r²SCAN": 1.13}}, {"form": "H", "C": {"height_A": -2.78, "neighbours_A": {"Si": [1.88, 1.95, 1.97], "Ti": [2.24, 2.35, 2.38]}, "next_atom_beyond_those_A": 3.29, "Voronoi_volume_A3": 10.6, "Bader_charge_e": -2.55}, "atoms_between_sites": ["C", "Si", "Si"], "host_atoms_well_off_their_sites": 2, "over_the_lowest_form_eV": {"r²SCAN": 1.87}}, {"form": "I", "C": {"height_A": -1.46, "neighbours_A": {"Si": [1.79, 1.88], "Ti": [1.9]}, "next_atom_beyond_those_A": 2.27, "Voronoi_volume_A3": 10.4, "Bader_charge_e": -2.4}, "over_the_lowest_form_eV": {"r²SCAN": 1.88}}, {"form": "J", "C": {"height_A": -2.78, "neighbours_A": {"Si": [1.89, 1.93, 1.99], "Ti": [2.27, 2.34, 2.37]}, "next_atom_beyond_those_A": 3.26, "Voronoi_volume_A3": 10.7, "Bader_charge_e": -2.52}, "atoms_between_sites": ["C", "Si", "Si"], "host_atoms_well_off_their_sites": 2, "over_the_lowest_form_eV": {"r²SCAN": 1.94}}], "main_hops": [{"hop": 1, "between_forms": ["A", "B"], "atoms_that_move_A": [["C", 1.91], ["Si", 1.22], ["Si", 0.95]], "C_at_the_top": {"height_A": -1.59, "neighbours_A": {"Si": [1.86, 1.89, 1.9]}, "next_atom_beyond_those_A": 2.37, "Voronoi_volume_A3": 11.3, "Bader_charge_e": -2.49}, "top_over_its_two_ends_eV": {"r²SCAN": [1.48, 0.96]}, "top_over_the_lowest_form_eV": {"r²SCAN": 1.48}}, {"hop": 2, "between_forms": ["E", "B"], "atoms_that_move_A": [["C", 1.87], ["Si", 0.88]], "C_at_the_top": {"height_A": -1.72, "neighbours_A": {"Si": [1.85, 1.92, 2.04, 2.36], "Ti": [2.13]}, "next_atom_beyond_those_A": 3.01, "Voronoi_volume_A3": 11.4, "Bader_charge_e": -2.46}, "top_over_its_two_ends_eV": {"r²SCAN": [0.82, 1.14]}, "top_over_the_lowest_form_eV": {"r²SCAN": 1.66}}, {"hop": 3, "between_forms": ["I", "D"], "atoms_that_move_A": [["C", 1.0], ["Si", 0.95], ["Ti", 0.81]], "C_at_the_top": {"height_A": -1.45, "neighbours_A": {"Si": [1.78, 1.88], "Ti": [1.92, 2.18]}, "next_atom_beyond_those_A": 2.69, "Voronoi_volume_A3": 10.6, "Bader_charge_e": -2.39}, "top_over_its_two_ends_eV": {"r²SCAN": [0.03, 1.16]}, "top_over_the_lowest_form_eV": {"r²SCAN": 1.92}}, {"hop": 4, "between_forms": ["J", "C"], "atoms_that_move_A": [["C", 1.73], ["Si", 1.11], ["Si", 1.04]], "C_at_the_top": {"height_A": -2.78, "neighbours_A": {"Si": [1.89, 1.93, 1.99], "Ti": [2.27, 2.34, 2.37]}, "next_atom_beyond_those_A": 3.26, "Voronoi_volume_A3": 10.7, "Bader_charge_e": -2.52}, "top": "Its higher end, as no barrier was found between the two.", "top_over_its_two_ends_eV": {"r²SCAN": [0.0, 1.23]}, "top_over_the_lowest_form_eV": {"r²SCAN": 1.94}}, {"hop": 5, "between_forms": ["E", "I"], "atoms_that_move_A": [["C", 1.39]], "C_at_the_top": {"height_A": -1.45, "neighbours_A": {"Si": [1.82, 2.0], "Ti": [1.92, 2.22]}, "next_atom_beyond_those_A": 2.61, "Voronoi_volume_A3": 10.8, "Bader_charge_e": -2.17}, "top_over_its_two_ends_eV": {"r²SCAN": [1.21, 0.17]}, "top_over_the_lowest_form_eV": {"r²SCAN": 2.05}}, {"hop": 6, "between_forms": ["H", "F"], "atoms_that_move_A": [["C", 1.76]], "C_at_the_top": {"height_A": -2.65, "neighbours_A": {"Si": [1.85, 1.91], "Ti": [2.12]}, "next_atom_beyond_those_A": 2.46, "Voronoi_volume_A3": 12.2, "Bader_charge_e": -2.11}, "top_over_its_two_ends_eV": {"r²SCAN": [0.24, 1.07]}, "top_over_the_lowest_form_eV": {"r²SCAN": 2.11}}, {"hop": 7, "between_forms": ["G", "J"], "atoms_that_move_A": [["C", 1.76], ["Si", 0.83], ["Si", 0.83]], "C_at_the_top": {"height_A": -2.67, "neighbours_A": {"Si": [1.85, 1.91], "Ti": [2.14]}, "next_atom_beyond_those_A": 2.51, "Voronoi_volume_A3": 12.2, "Bader_charge_e": -2.09}, "top_over_its_two_ends_eV": {"r²SCAN": [1.04, 0.23]}, "top_over_the_lowest_form_eV": {"r²SCAN": 2.16}}], "lowest_route_along_[110]": {"hops_in_a_repeat": 8, "repeat_A": {"[110]": 9.52, "the normal to [110]": 0.0}, "highest_hop": 5, "migration_barrier_eV": {"r²SCAN": 2.05, "PBEsol": 1.9, "RPBE": 1.79}}, "lowest_route_along_the_normal_to_[110]": {"hops_in_a_repeat": 10, "repeat_A": {"[110]": 4.8, "the normal to [110]": 8.26}, "highest_hop": 7, "migration_barrier_eV": {"r²SCAN": 2.16, "PBEsol": 2.17, "RPBE": 1.98}}}], "result": {"in the perfect crystal": {"migration_barrier_eV": {"r²SCAN": 0.98, "PBEsol": 0.94, "RPBE": 0.84}}, "along [110]": {"migration_barrier_eV": {"r²SCAN": 2.05, "PBEsol": 1.9, "RPBE": 1.79}}, "along the normal to [110]": {"migration_barrier_eV": {"r²SCAN": 2.16, "PBEsol": 2.17, "RPBE": 1.98}}, "segregation_energy_eV_negative_if_bound": {"r²SCAN": -2.37, "PBEsol": -2.16, "RPBE": -2.16}, "easiest_top_over_the_lowest_state_in_the_perfect_crystal_eV": {"r²SCAN": -0.32, "PBEsol": -0.26, "RPBE": -0.37}, "easiest_direction_less_the_perfect_crystal_eV": {"r²SCAN": 1.07, "PBEsol": 0.95, "RPBE": 0.96}, "agreement": "The methods agree on the sign. In r²SCAN, PBEsol and RPBE the migration barrier is higher along the interface. They span 0.12 eV, or 11% of the largest.", "with_the_segregation_energy_counted": {"about": "That difference plus the segregation energy is the change in the activation energy of the flux that this defect carries, while it's dilute and in equilibrium with the perfect crystal. A strongly bound one soon fills its sites, and then gains less. Another defect may carry more.", "easiest_direction_less_the_perfect_crystal_eV": {"r²SCAN": -1.29, "PBEsol": -1.21, "RPBE": -1.2}, "agreement": "The methods agree on the sign. In r²SCAN, PBEsol and RPBE that flux has a lower activation energy along the interface. They span 0.09 eV, or 7% of the largest."}, "log10_rates": {"about": "The common logarithm of (kT/h) exp(−E/kT), per second, with that migration barrier as E. The prefactor is assumed, and entropies and correlation are left out, so it may be off by a few powers of ten. It's for a defect that is already there.", "at_100_C": {"easiest direction": {"r²SCAN": -14.8, "PBEsol": -12.8, "RPBE": -11.3, "spread": 3.5}, "perfect crystal": {"r²SCAN": -0.3, "PBEsol": 0.2, "RPBE": 1.5, "spread": 1.8}}, "at_400_C": {"easiest direction": {"r²SCAN": -2.2, "PBEsol": -1.1, "RPBE": -0.3, "spread": 1.9}, "perfect crystal": {"r²SCAN": 5.8, "PBEsol": 6.1, "RPBE": 6.9, "spread": 1.1}}}}, "structures": {"of": "C as an interstitial, at the interface, relaxed in r²SCAN", "cell_A": [[9.5153, 0.0, 0.0], [4.7153, 8.2648, 0.0], [1.3035, 1.5472, 25.1302]], "interface_at_z_A": 12.57, "symbols": "Ti Si Si Ti Si Si Ti Si Si Ti Si Si N N N N N N N N N Al Al Al Al Al Al Al Al Al Ti Si Si Ti Si Si Ti Si Si Ti Si Si Ti Si Si Ti Si Si Ti Si Si Ti Si Si Ti Si Si Ti Si Si Ti Si Si Ti Si Si Ti Si Si Ti Si Si Ti Si Si Ti Si Si Ti Si Si Ti Si Si Ti Si Si Ti Si Si Ti Si Si Ti Si Ti Si Si Si N N N N N N N N N Al Al Al Al Al Al Al Al Al N N N N N N N N N Al Al Al Al Al Al Al Al Al N N N N N N N N N Al Al Al Al Al Al Al Al Al C", "lowest_form_A": [[10.91, 2.66, 24.01], [6.07, 8.25, 24.02], [8.46, 9.47, 23.87], [6.25, 2.65, 23.95], [11.07, 8.27, 23.99], [13.36, 9.54, 24.12], [13.3, 6.86, 24.0], [3.76, 4.09, 23.59], [6.24, 5.48, 23.87], [8.53, 6.82, 24.01], [8.57, 3.92, 23.98], [10.75, 5.46, 23.88], [9.99, 7.76, 20.85], [8.43, 5.04, 20.83], [6.84, 2.28, 20.96], [6.82, 7.77, 20.88], [5.26, 5.02, 20.75], [3.68, 2.25, 20.75], [13.16, 7.75, 20.98], [11.58, 5.03, 20.73], [10.03, 2.28, 20.96], [10.04, 5.92, 21.36], [8.44, 3.24, 21.49], [11.55, 8.68, 21.51], [6.82, 5.91, 21.4], [5.18, 3.23, 21.4], [8.42, 8.72, 21.41], [13.19, 5.83, 21.39], [11.7, 3.24, 21.38], [14.78, 8.69, 21.55], [13.19, 7.31, 1.09], [6.0, 5.93, 0.98], [1.39, 0.45, 0.95], [8.41, 7.31, 0.94], [10.78, 5.92, 0.98], [6.09, 0.44, 0.99], [10.83, 3.18, 0.84], [3.63, 1.79, 0.89], [3.72, 4.58, 0.94], [6.06, 3.19, 0.95], [8.44, 1.79, 1.0], [8.48, 4.58, 0.96], [6.03, 7.33, 3.1], [6.09, 4.58, 3.1], [8.39, 5.93, 3.09], [10.8, 7.31, 3.11], [10.85, 4.54, 3.06], [3.64, 5.88, 3.13], [3.69, 3.17, 3.07], [3.73, 0.47, 3.07], [6.03, 1.8, 3.09], [8.43, 3.2, 3.11], [8.48, 0.46, 3.14], [1.27, 1.81, 3.07], [4.86, 5.24, 5.25], [7.2, 3.87, 5.23], [7.26, 6.64, 5.22], [9.62, 5.23, 5.21], [2.44, 3.84, 5.2], [12.01, 6.64, 5.22], [2.5, 1.13, 5.23], [9.56, 7.99, 5.2], [4.91, 2.53, 5.21], [7.25, 1.14, 5.23], [4.81, 7.99, 5.24], [9.67, 2.5, 5.22], [7.22, 5.27, 7.38], [7.24, 2.51, 7.36], [9.6, 3.86, 7.36], [12.05, 5.24, 7.32], [2.52, 2.54, 7.4], [4.81, 3.82, 7.38], [4.8, 1.12, 7.31], [9.6, 6.64, 7.32], [11.96, 7.99, 7.33], [9.62, 1.1, 7.39], [4.89, 6.68, 7.37], [7.16, 7.97, 7.36], [6.11, 3.31, 9.54], [8.31, 1.76, 9.46], [8.53, 4.61, 9.47], [10.7, 3.08, 9.57], [3.51, 1.6, 9.54], [3.85, 4.78, 9.55], [8.39, 7.28, 9.54], [10.82, 5.86, 9.31], [10.73, 8.76, 9.32], [13.16, 7.36, 9.56], [6.03, 6.04, 9.56], [6.02, 8.61, 9.57], [8.37, 3.16, 11.55], [5.34, 2.58, 11.79], [9.57, 0.83, 11.57], [11.68, 8.83, 11.54], [9.09, 8.51, 11.7], [9.92, 5.84, 11.54], [11.7, 3.74, 11.76], [12.53, 6.13, 11.72], [7.32, 5.57, 11.56], [10.01, 5.92, 13.66], [8.46, 3.18, 13.61], [11.64, 8.7, 13.65], [6.81, 5.93, 13.36], [5.24, 3.15, 13.49], [8.44, 8.67, 13.44], [3.66, 5.98, 13.46], [2.16, 3.22, 13.48], [5.28, 8.72, 13.36], [10.07, 7.75, 14.06], [8.42, 5.0, 14.03], [6.91, 2.24, 14.1], [6.83, 7.76, 13.92], [5.24, 5.03, 13.96], [3.68, 2.22, 14.07], [13.23, 7.81, 14.05], [11.6, 5.06, 14.11], [10.04, 2.27, 14.02], [10.01, 7.79, 15.97], [8.4, 5.02, 15.95], [6.86, 2.27, 15.98], [6.83, 7.77, 15.86], [5.26, 5.01, 15.87], [3.69, 2.25, 15.94], [13.22, 7.78, 15.95], [11.63, 5.01, 15.98], [10.06, 2.25, 15.92], [10.0, 5.94, 16.46], [8.45, 3.18, 16.5], [11.61, 8.7, 16.5], [6.84, 5.95, 16.47], [5.28, 3.18, 16.49], [8.41, 8.67, 16.48], [3.7, 5.96, 16.49], [2.1, 3.17, 16.5], [5.27, 8.7, 16.52], [10.0, 5.94, 18.36], [8.45, 3.17, 18.42], [11.6, 8.7, 18.43], [6.84, 5.96, 18.36], [5.28, 3.18, 18.38], [8.4, 8.68, 18.38], [13.2, 5.96, 18.38], [11.6, 3.17, 18.38], [14.76, 8.7, 18.43], [10.0, 7.77, 18.94], [8.43, 5.03, 18.92], [6.86, 2.27, 18.99], [6.83, 7.77, 18.98], [5.26, 5.02, 18.9], [3.69, 2.25, 18.9], [13.18, 7.77, 19.02], [11.6, 5.03, 18.87], [10.04, 2.27, 19.01], [3.76, 3.18, 10.68]], "top_of_the_easiest_route_A": [[10.91, 2.66, 24.01], [6.07, 8.25, 24.02], [8.46, 9.47, 23.87], [6.25, 2.65, 23.95], [11.07, 8.27, 23.99], [13.36, 9.54, 24.12], [13.3, 6.86, 24.0], [3.76, 4.09, 23.59], [6.24, 5.48, 23.87], [8.53, 6.82, 24.01], [8.57, 3.92, 23.98], [10.75, 5.46, 23.88], [9.99, 7.76, 20.85], [8.43, 5.04, 20.83], [6.84, 2.28, 20.96], [6.82, 7.77, 20.88], [5.26, 5.02, 20.75], [3.68, 2.25, 20.75], [13.16, 7.75, 20.98], [11.58, 5.03, 20.73], [10.03, 2.28, 20.96], [10.04, 5.92, 21.36], [8.44, 3.24, 21.49], [11.55, 8.68, 21.51], [6.82, 5.91, 21.4], [5.18, 3.23, 21.4], [8.42, 8.72, 21.41], [13.19, 5.83, 21.39], [11.7, 3.24, 21.38], [14.78, 8.69, 21.55], [13.19, 7.3, 1.09], [6.01, 5.92, 0.98], [1.39, 0.44, 0.94], [8.41, 7.3, 0.93], [10.78, 5.91, 0.99], [6.09, 0.43, 0.99], [10.83, 3.17, 0.84], [3.64, 1.78, 0.89], [3.72, 4.57, 0.94], [6.07, 3.18, 0.95], [8.44, 1.78, 1.0], [8.48, 4.57, 0.95], [6.04, 7.32, 3.1], [6.09, 4.57, 3.1], [8.4, 5.92, 3.08], [10.81, 7.3, 3.12], [10.87, 4.53, 3.06], [3.65, 5.87, 3.14], [3.7, 3.16, 3.08], [3.74, 0.45, 3.06], [6.04, 1.79, 3.1], [8.44, 3.18, 3.1], [8.49, 0.45, 3.14], [1.28, 1.8, 3.05], [4.87, 5.22, 5.24], [7.22, 3.84, 5.22], [7.27, 6.62, 5.2], [9.62, 5.22, 5.19], [2.45, 3.82, 5.22], [12.03, 6.61, 5.24], [2.5, 1.1, 5.2], [9.57, 7.99, 5.21], [4.91, 2.5, 5.23], [7.26, 1.1, 5.23], [4.82, 7.97, 5.25], [9.68, 2.48, 5.21], [7.22, 5.24, 7.35], [7.26, 2.5, 7.34], [9.6, 3.86, 7.34], [12.07, 5.19, 7.37], [2.56, 2.5, 7.36], [4.82, 3.79, 7.38], [4.84, 1.1, 7.37], [9.61, 6.61, 7.29], [12.0, 7.96, 7.36], [9.66, 1.09, 7.4], [4.89, 6.63, 7.39], [7.21, 7.95, 7.31], [6.16, 3.26, 9.5], [8.38, 1.74, 9.54], [8.52, 4.66, 9.44], [10.71, 3.1, 9.52], [3.56, 1.76, 9.64], [3.79, 4.47, 9.8], [8.41, 7.3, 9.49], [10.81, 5.9, 9.3], [10.79, 8.67, 9.39], [13.18, 7.31, 9.59], [6.01, 5.95, 9.54], [6.13, 8.49, 9.47], [8.28, 3.35, 11.67], [5.53, 2.65, 11.78], [9.79, 0.32, 11.6], [11.82, 8.92, 11.58], [9.14, 8.72, 11.68], [9.88, 5.95, 11.52], [11.36, 3.84, 11.74], [12.57, 5.97, 11.71], [7.32, 5.76, 11.55], [9.97, 6.01, 13.68], [8.42, 3.22, 13.65], [11.68, 8.69, 13.66], [6.81, 5.96, 13.37], [5.23, 3.19, 13.5], [8.45, 8.74, 13.43], [3.64, 5.95, 13.46], [2.08, 3.23, 13.44], [5.27, 8.65, 13.4], [10.07, 7.81, 14.07], [8.42, 5.07, 14.06], [6.87, 2.25, 14.09], [6.87, 7.78, 13.96], [5.24, 5.04, 13.96], [3.64, 2.28, 14.02], [13.21, 7.76, 14.09], [11.54, 5.08, 14.09], [10.01, 2.26, 13.99], [10.01, 7.82, 15.98], [8.4, 5.04, 15.97], [6.85, 2.28, 15.98], [6.84, 7.79, 15.87], [5.26, 5.03, 15.88], [3.66, 2.28, 15.92], [13.21, 7.77, 15.97], [11.61, 5.03, 15.97], [10.04, 2.25, 15.9], [9.99, 5.97, 16.46], [8.44, 3.19, 16.49], [11.6, 8.71, 16.52], [6.83, 5.96, 16.48], [5.27, 3.19, 16.48], [8.41, 8.7, 16.49], [3.68, 5.95, 16.5], [2.08, 3.18, 16.49], [5.26, 8.7, 16.52], [10.0, 5.96, 18.36], [8.45, 3.18, 18.42], [11.6, 8.7, 18.44], [6.84, 5.96, 18.37], [5.27, 3.19, 18.37], [8.4, 8.69, 18.38], [13.19, 5.96, 18.38], [11.59, 3.18, 18.38], [14.76, 8.7, 18.43], [10.0, 7.78, 18.94], [8.43, 5.03, 18.92], [6.86, 2.28, 18.99], [6.83, 7.78, 18.98], [5.26, 5.03, 18.9], [3.68, 2.26, 18.9], [13.18, 7.78, 19.02], [11.59, 5.03, 18.87], [10.03, 2.27, 19.01], [0.06, 2.05, 11.11]]}, "run_times": ["search for forms and paths on the learned potential PET-MAD (154 atoms): 2,631 s on 16 vCPUs (Intel Xeon).", "r²SCAN relaxations of forms, paths and saddles in the DFT code, 17 runs (154 atoms): 17 to 243 s each on one H100.", "force constants on the learned potential PET-MAD, from which DFT's optimiser starts, 11 runs (154 atoms): 40 to 378 s each on 8 vCPUs (AMD EPYC, Intel Xeon).", "search for forms and paths on the learned potential PET-MAD, 26 runs (97 to 154 atoms): 3 to 2,409 s each on 8 vCPUs (AMD EPYC, Intel Xeon).", "r²SCAN single point, with a search for lower electronic states, in the DFT code, 17 runs (153 to 154 atoms): 43 to 59 s each on one H100.", "PBEsol stresses of the perfect crystal, for its lattice, in the DFT code (6 atoms): 76 s on 16 vCPUs (AMD EPYC).", "PBEsol single point, with a search for lower electronic states, in the DFT code, 5 runs (153 to 154 atoms): 24 to 27 s each on one H100.", "RPBE stresses of the perfect crystal, for its lattice, in the DFT code (6 atoms): 59 s on 16 vCPUs (AMD EPYC).", "RPBE single point, with a search for lower electronic states, in the DFT code, 5 runs (153 to 154 atoms): 21 to 29 s each on one H100.", "r²SCAN relaxations of forms, paths and saddles in the DFT code, 21 runs (97 atoms): 49 to 1,120 s each on 8 vCPUs (AMD EPYC, AMD EPYC 9755, Intel Xeon).", "r²SCAN single point, with a search for lower electronic states, in the DFT code, 5 runs (96 to 97 atoms): 404 to 663 s each on 8 vCPUs (AMD EPYC, AMD EPYC 9755, Intel Xeon).", "PBEsol single point, with a search for lower electronic states, in the DFT code, 4 runs (96 to 97 atoms): 241 to 385 s each on 8 vCPUs (AMD EPYC, AMD EPYC 9755).", "RPBE single point, with a search for lower electronic states, in the DFT code, 4 runs (96 to 97 atoms): 206 to 394 s each on 8 vCPUs (AMD EPYC, AMD EPYC 9755)."]}